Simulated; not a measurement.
{"series": "Pairs of Si on a site of Hf with a defect between the sites in polar orthorhombic HfO2, at the charge +1", "what_changes": "the partner", "about": "These values are gathered from the members' own records, and the series may have further members that aren't given here. A pair of members is compared in the methods that have both. The methods disagree on it if two put it in opposite orders, each by more than any stated margin, and it's otherwise too close to tell if one is within that margin. Signs are counted likewise. A percentage is null where the mean size is within the margin. Agreement between methods doesn't show that they're right.", "quantities": [{"quantity": "the relaxation volume with the Fermi level tied to the conduction band's edge, in Å³", "methods_and_checks": ["Plane-wave PAW DFT, from supercells' stresses, with each method on its own lattice. Against measurements, and as a share of their mean size, HSE06 missed the volumes of 12 dopants in Si, Ge, GaAs and diamond by 20% on average, the pressure shifts of 16 levels in Si, Ge, GaAs and InP by 19%, and the traceless dipoles of 6 defects in Si and diamond by 26%, with every clear sign right. Most of those levels' shifts are largely the band's own. No other host was checked, and so no oxide or nitride."], "members": [{"member": "an interstitial H", "HSE06": 0.3, "DD-r²SCAN": 0.1, "r²SCAN": 0.5}, {"member": "an interstitial O", "HSE06": 6.7, "DD-r²SCAN": 6.3, "r²SCAN": 6.5}], "agreement": {"margin": 0.7, "all methods": {"on_each_member's_sign": {"agree": 1, "disagree": 0, "too_close_to_tell": 1}, "on_each_pair's_order": {"agree": 1, "disagree": 0}}, "DD-r²SCAN against HSE06": {"on_each_member's_sign": {"agree": 1, "disagree": 0, "too_close_to_tell": 1}, "on_each_pair's_order": {"agree": 1, "disagree": 0}, "mean_difference": -0.3, "mean_absolute_difference_as_percent_of_the_mean_size": 8.6, "mean_absolute_difference_in_changes_between_members_as_percent_of_their_mean_size": 3.1}, "r²SCAN against HSE06": {"on_each_member's_sign": {"agree": 1, "disagree": 0, "too_close_to_tell": 1}, "on_each_pair's_order": {"agree": 1, "disagree": 0}, "mean_difference": 0.0, "mean_absolute_difference_as_percent_of_the_mean_size": 5.7, "mean_absolute_difference_in_changes_between_members_as_percent_of_their_mean_size": 6.3}}}]}